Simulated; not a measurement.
{"property": "ideal tensile strength", "host": "Ru", "host_structure": "hcp", "load": "tension along [0 0 0 1]", "guest": "Ga on 1 of 16 Ru sites", "cell": "Ru15Ga", "series": ["The ideal strength of hcp Ru in tension along [0 0 0 1], with a guest on 1 of 16 Ru sites", "The ideal strength of hcp Ru in tension along [0 0 0 1], by its share of Ga on Ru sites"], "definition": "The crystal is stretched along [0 0 0 1], which is z, with its atoms and the other five stresses relaxed. The x axis is along [2 -1 -1 0]. The guests form an ordered, neutral superlattice, whether or not so much would dissolve. Its planes of guests can set the peak, so a random solution's strength may be quite different. The ideal strength is the first peak of the true stress against the engineering strain, along a path that keeps the cell's periodicity and the symmetry that the load leaves. It is an upper bound for a crystal with no defects, and real ones usually fail far below it.", "method": "r²SCAN, PBEsol and RPBE each relaxed the crystal and followed its own path, in VASP 6.6.1 (a patched build), in a cell of 16 atoms with 486 k-points and Methfessel–Paxton smearing of 0.2 eV. All values are from plane waves to 600 eV and the PAW datasets Ru_sv_GW and Ga_h. Stresses were corrected for the basis's Pulay stress. An optimiser of ours relaxed whatever the load's symmetry leaves free, until what was left should change the stress by about 1% or 0.02 GPa, though a point, even the peak, can be some 6% high where the crystal is about to give way. The highest point was then nudged, within that symmetry, and relaxed again more tightly. A fall of under 2% or 0.12 GPa isn't counted as a peak. The peak is the highest calculated point, so its strain can be off by half a step, and its stress can be about 2% low. The runs had no spin. With no load, the cell was also relaxed from a shake, which found nothing over 0.015 eV lower. The pure host that it's compared with was followed in the same supercell, with only the symmetry of the guest's site, so that it too can give way by a soft phonon that those allow. The pure host's path, on its own usual k-mesh, was tested near its highest stress, and further back if it was unstable there. The test took the phonons by finite displacements (Phonopy), at the 18 wavevectors of a supercell of 36 atoms with 216 k-points, and long waves in every direction from the elastic constants under that stress. It misses instabilities at other wavevectors, and any that has healed by that strain. Wavevectors are in the conventional cell's reciprocal vectors. There is no spin–orbit coupling, zero-point motion or temperature.", "known_errors": "Values of this sort haven't been checked against measurements. In a sample of cases, a finer k-mesh with less smearing moved most peaks by under 1%, but several metals' by up to 7%. Where a curve pauses, the mesh can also decide whether that pause counts as the first peak, and so change the value severalfold. Single points in a second code, our DFT code, on the same structures gave most peak stresses within 2%, and all over 1 GPa within 6%. A metal's first slope is less certain than its peak. In tests of a metal with a guest, the finer mesh moved changes from the pure host of under 20% by up to 2 percentage points, so a smaller change means little.", "doubts": ["Some of these results are doubtful; see the notes after them."], "peak_stress_GPa": {"r2SCAN": 31.9, "PBEsol": 34.5, "RPBE": 28.5}, "agreement": "The methods span 6 GPa, or 19% of their mean size.", "strain_at_the_peak_percent": {"r2SCAN": 12.5, "PBEsol": 12.5, "RPBE": 12.5}, "how_the_path_ends": {"r2SCAN, PBEsol and RPBE": "The stress passes through a smooth peak."}, "earlier_instability": "Whether a distortion that the path forbids sets in earlier wasn't tested. In r²SCAN, in the pure host, the path becomes unstable at about 7.2% strain and 34.7 GPa, which is 65% of its highest stress of 53.2 in its own cell, by a soft phonon at q = (0, 0.333, 0). So the guest's cell may not reach its peak either.", "pure_host_peak_stress_on_the_same_k_points_GPa": {"r2SCAN": 45.5, "PBEsol": 47.7, "RPBE": 39.8}, "change_from_the_pure_host_percent": {"r2SCAN": -29.8, "PBEsol": -27.6, "RPBE": -28.6}, "agreement_on_the_change": "The methods agree on the sign. They span 2.2 percentage points, or 8% of their mean size.", "unstrained_crystal": {"space_group": "P-6m2 (187)", "conventional_cell_to_which_the_indices_refer_as_a_mean_over_the_supercell": {"r2SCAN": {"a_ang": 2.707, "c_ang": 4.27, "gamma": 120.0}, "PBEsol": {"a_ang": 2.695, "c_ang": 4.257, "gamma": 120.0}, "RPBE": {"a_ang": 2.739, "c_ang": 4.324, "gamma": 120.0}}, "volume_that_the_guest_adds_good_to_about_1_r2SCAN_ang3": 1.0, "structure_r2SCAN": {"cell_ang": [[5.414, 0.0, 0.0], [-2.707, 4.689, 0.0], [0.0, 0.0, 8.54]], "atoms_ang": ["Ru 1.351 0.783 3.231", "Ru 0.000 1.563 5.338", "Ru 1.351 0.783 7.445", "Ru -1.369 3.898 1.068", "Ru 0.000 3.123 3.231", "Ru -1.369 3.898 5.338", "Ru 0.000 3.123 7.445", "Ru 2.707 1.581 1.068", "Ru 4.063 0.783 3.231", "Ru 2.707 1.581 5.338", "Ru 4.063 0.783 7.445", "Ru 1.369 3.898 1.068", "Ru 2.707 3.126 3.202", "Ru 1.369 3.898 5.338", "Ru 2.707 3.126 7.473", "Ga 0.000 1.563 1.068"]}}, "path_r2SCAN": {"columns": ["strain_percent", "stress_GPa", "energy_meV_per_atom", "volume_change_percent", "strain_along_x_percent", "strain_along_y_percent", "the_Ru–Ru_bond_that_stretches_most_ang"], "rows": ["0.0 | -0.01 | 0.0 | 0.0 | 0.0 | 0.0 | 2.636", "1.0 | 4.79 | 2.0 | 0.5 | -0.3 | -0.3 | 2.651", "2.5 | 11.5 | 12.2 | 1.3 | -0.6 | -0.6 | 2.676", "5.0 | 21.1 | 46.1 | 2.7 | -1.1 | -1.1 | 2.721", "7.5 | 28.3 | 97.2 | 4.2 | -1.6 | -1.6 | 2.784", "10.0 | 31.9 | 159.2 | 5.7 | -2.0 | -2.0 | 2.887", "12.5 | 31.9 | 223.9 | 7.0 | -2.5 | -2.5 | 3.006", "15.0 | 31.3 | 287.0 | 8.4 | -2.9 | -2.9 | 3.098", "17.5 | 29.4 | 346.9 | 9.8 | -3.3 | -3.3 | 3.188"]}, "path_PBEsol_strain_percent_and_stress_GPa": "0.0 0.0; 1.0 4.95; 2.5 11.8; 5.0 21.7; 7.5 29.6; 10.0 33.8; 12.5 34.5; 15.0 34.1; 17.5 32.5", "path_RPBE_strain_percent_and_stress_GPa": "0.0 0.0; 1.0 4.23; 2.5 10.1; 5.0 18.5; 7.5 24.8; 10.0 28.1; 12.5 28.5; 15.0 27.9", "at_the_highest_stress_r2SCAN": {"space_group": "P-6m2 (187)", "stresses_xx_yy_zz_yz_xz_xy_GPa_tension_positive": [0.0, 0.0, 31.9, 0.0, 0.0, 0.0], "bonds_in_the_cell_with_their_lengths_unstrained_and_here_ang": ["6 Ru–Ru: 2.64 to 3.01", "6 Ru–Ga: 2.67 to 3.02", "12 Ru–Ru: 2.67 to 3.02", "6 Ru–Ru: 2.62 to 2.68", "18 Ru–Ru: 2.63 to 2.68", "3 Ru–Ru: 2.68 to 2.66", "3 Ru–Ru: 2.74 to 2.70", "4 more sets", "6 Ru–Ru: 2.71 to 2.63", "3 Ru–Ru: 2.68 to 2.58", "3 Ru–Ru: 2.74 to 2.62"], "structure": {"cell_ang": [[5.281, 0.0, 0.0], [-2.641, 4.574, 0.0], [0.0, 0.0, 9.608]], "atoms_ang": ["Ru 1.324 0.760 3.807", "Ru 0.000 1.525 6.005", "Ru 1.324 0.760 8.203", "Ru -1.312 3.816 1.201", "Ru 0.000 3.054 3.807", "Ru -1.349 3.795 6.005", "Ru 0.000 3.054 8.203", "Ru 2.641 1.515 1.201", "Ru 3.957 0.760 3.807", "Ru 2.641 1.558 6.005", "Ru 3.957 0.760 8.203", "Ru 1.312 3.816 1.201", "Ru 2.641 3.049 3.395", "Ru 1.349 3.795 6.005", "Ru 2.641 3.049 8.614", "Ga 0.000 1.525 1.201"]}}, "notes_on_the_results": {"doubts": ["At the highest stress, r²SCAN has a state with moments of up to 0.41 μB that is 8.5 meV an atom lower. On the same structure its stress is about 31.1 GPa, against 31.9 without spin."]}, "run_times": ["r²SCAN relaxation of the crystal, in VASP, 2 runs (2 atoms): 38 to 491 s each on 16 vCPUs (AMD EPYC).", "r²SCAN relaxations of the crystal with its guest, in VASP (16 atoms): 4,858 s on 32 vCPUs (AMD EPYC).", "r²SCAN relaxations along the path, in VASP, 12 runs (16 atoms): 901 to 2,342 s each on 32 vCPUs (AMD EPYC, Intel Xeon).", "r²SCAN relaxations along the path, in VASP (2 atoms): 994 s on 16 vCPUs (AMD EPYC).", "r²SCAN phonons and stiffness of the unstrained crystal, in VASP (36 atoms): 9,406 s on 32 vCPUs (AMD EPYC).", "r²SCAN phonons and stiffness of the strained crystal, in VASP, 4 runs (36 atoms): 5,567 to 13,178 s each on 32 vCPUs (AMD EPYC, Intel Xeon).", "r²SCAN relaxation of the crystal, in VASP (16 atoms): 401 s on 32 vCPUs (Intel Xeon).", "r²SCAN single point at the peak, and a trial of moments, in VASP (16 atoms): 1,078 s on 32 vCPUs (AMD EPYC).", "PBEsol relaxation of the crystal, in VASP, 2 runs (16 atoms): 425 to 502 s each on 32 vCPUs (AMD EPYC).", "PBEsol relaxations along the path, in VASP, 8 runs (16 atoms): 1,224 to 1,646 s each on 32 vCPUs (AMD EPYC).", "RPBE relaxation of the crystal, in VASP, 2 runs (16 atoms): 313 to 854 s each on 32 vCPUs (AMD EPYC).", "RPBE relaxations along the path, in VASP, 8 runs (16 atoms): 1,304 to 1,871 s each on 32 vCPUs (AMD EPYC, Intel Xeon)."]}